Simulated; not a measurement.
{"film": "amorphous InGaZnO₄ (cooled at 270 K/ps)", "defect": "one F in place of an O", "series": "F atoms in place of O in amorphous InGaZnO₄ (cooled at 270 K/ps), from site to site", "method": "Plane-wave PAW DFT in our DFT code, at the one k-point (¼, ¼, ¼) and at the film's own fixed lattice. r²SCAN found the structures, with the middle of a smooth cutoff at 330 eV in the searches and then at 540 eV. HSE06, DD-PBE0 and HISS are single points at those structures, at 510 eV. DD-PBE0 has 1/ε∞ = 0.279 of exact exchange, by the film's calculated ε∞, and HISS is a double range-separated hybrid. An even number of electrons was relaxed without spin, and then tested for a lower magnetic state in r²SCAN, but not in the hybrids. \"HSE06, relaxed\" is no single point, but has each structure converged again in HSE06. At each charge DFT relaxed starting structures about the site. Where a first round of those gave a form of the wanted sort, with an even number of electrons, a learned potential proposed more. The lowest form of that sort was taken, which needn't be the lowest in the cell. Where hops were searched, it then settled, step by step, into any lower minimum that it reaches with its charge kept, either over less than 0.2 eV or, if that minimum is no hop away, by a way no higher than its lowest hop. The film wasn't annealed about it. At +1 it's the ion F⁻ at the chosen O's site, or within 2.5 Å of it. At −1, r²SCAN searched for a form that traps two further electrons on metals, of which one lies within 4.2 Å of that site or of the ion. Where there is none, or the level (+1/−1) lies over the conduction edge, it's a shallow donor as far as this search shows, and any such trap is at most metastable. Its starts had the ion at or beside its site, so that form and level are for an ion that has had no time to diffuse away. Parting into a neutral vacancy and a distant ion is often lower, and is estimated apart, where both were calculated. That adds the vacancy's formation energy to that of the added ion that is its cell's lowest in r²SCAN, with no interaction or barrier. Charge 0 wasn't searched, since all three traps of one electron that we tested gave it to the band in a larger cell. A hop moves the defect by over 1.5 Å, or changes which anions are bonded to each other. It keeps its charge all the way, and in r²SCAN has a barrier back of at least 0.15 eV. Ways on which the charge leaves for a band weren't aimed at, and don't count. A move of under 2.5 Å counts only if the ion both loses a metal and gains one. Changing places with an O was hardly searched. A hop may only cross the void that it's in, and leaving that can take several times as much, so the lowest doesn't show how mobile it is. Its hops were aimed at places between the film's atoms. Most leave its own site vacant, though an O may move in. Those by way of a second vacancy, which may be far lower, weren't searched. A hop's barrier is r²SCAN's highest saddle over the start, with no zero-point energy or correction for images. Where it has several, those within 0.1 eV of that one were tested too, and some lower ones, as where its prefactor is large. Its rate adds the waiting time over any of them that lengthens the wait by a quarter or more in some method. An untested one may still be the slowest. A rate is along that one way, and counts no time in any minimum but the start. A hop's end may fall further. A single hop may be undone, so these aren't the activation energies of diffusion. Climbing-image nudged elastic bands (NEBs) ran towards the likeliest neighbouring minima. A saddle was sought at each hump, and any that converged was relaxed down both sides, until saddles, or NEBs with no hump, joined the two ends, or a few rounds had run. The lowest hops found are given, with each sort of end in turn. Rates are from harmonic transition-state theory with quantum modes and no thermal expansion, times Skodje and Truhlar's tunnelling factor for a parabolic barrier. A prefactor is one saddle's rate divided by exp(−barrier/kT), so it includes the zero-point energy, which the barrier leaves out. Every method's rate has r²SCAN's prefactor, in which any other mode within 15 cm⁻¹ of zero counts as 15. The modes are the whole cell's, at the lower cutoff. Structures and charges are r²SCAN's. A way that was still unjoined after a few rounds of NEBs was dropped, unless those put it under every joined hop, in which case more were run. In, Ga and Zn count as bonded to O, F or N within 2.65, 2.35 and 2.5 Å, and to Cl within 0.35 more. Two anions are bonded within 2.1 Å, or 2.3 with Cl. A metal's count of O leaves out an added O₂. Its bond to O is broken or made if it passes that length by 0.15 Å on both sides.", "film's_making": "The film is modelled by 8 cubic, periodic and stoichiometric cells of 168 atoms, with no surface and no hydrogen of their own. A learned potential cooled each from a melt, at 270 K/ps from 1,900 to 700 K, at no pressure. r²SCAN relaxed the cells to zero pressure, though a cube keeps a shear stress of about 1 GPa, and aged them: it put a vacancy (neutral, and +2) or a proton at each O, or a hydride beside each metal atom, relaxed, undid that and relaxed again, and kept any form that was over 0.04 eV lower with no O–O or metal–metal bond. A wider search can still find lower ones. A sputtered or ALD film isn't made so, and its structure may differ.", "known_errors": "At 14 sites of seven such defects in two compositions, r²SCAN's search was repeated with about twice the starts and paths. Two, of F and Cl in an O's place, found lower starts and hadn't ended. Of the others' 14 lowest barriers, eight stayed within 0.05 eV, and six fell, by 3 to 23%, so a lower hop is often missed. Converged again in cells four times as large, in r²SCAN at the lower cutoff, 13 barriers moved by 0.06 eV (root mean square; 4% of their mean), and one of them by about 20%. Another, which moves 26 atoms, didn't converge there. At the same structures, 94 r²SCAN barriers, none of them O₂'s, differed in VASP by 0.05 eV (root mean square; 4% of their mean), and the oxide ion's by 9%. Against the RPA at the same structures, 131 barriers of F, Cl, N₂ and the oxide ion differed by 8% in r²SCAN, 4% in HSE06, 5% in DD-PBE0 and 14% in HISS (root mean squares, over their mean of 1.3 eV). These defects' prefactors weren't tested, and nor was the harmonic approximation.", "lab_check": "We know of no measured barrier or rate that is surely this defect's, so these values are unchecked.", "cell": {"atoms": "In24 Ga24 Zn24 O96", "side_Å": 12.96, "film's_density_g/cm³": 5.75}, "site": "cell 8, site 125 (InZn3), an O that was chosen at random, apart from its cell's others", "charges": [{"charge": "+1", "start": {"it_is": "a fluoride ion", "its_anions": [{"atom": "F", "its_metals_(and_how_many_O_each_has)": "Zn at 1.98 Å (3 O), Zn at 2.09 Å (3 O), In at 2.36 Å (5 O), Zn at 2.45 Å (4 O)", "Bader_charge_e": -0.79}]}, "search": "18 relaxations at neighbouring places, 17 NEBs and 14 saddles, some of which may be the same", "hops": [{"hop": "F moves to another place", "its_move_Å": 2.07, "its_metals": {"kept": "Zn2", "lost": "InZn", "gained": "In"}, "from_its_site_at_the_start_and_the_end_Å": [0.2, 2.1], "an_O_ends_within_1_Å_of_where_it_was": false, "saddles_on_the_way": 2, "film's_change": {"furthest_move": "F by 2.07 Å", "move_over_0.5_Å": "1 F, 4 O and 1 Ga", "bonds_broken": "1 In–O, 1 Ga–O and 2 Zn–O", "bonds_made": "4 Zn–O"}, "saddle": {"its_unstable_mode_moves_most": "F", "its_anions": [{"atom": "F", "its_metals_(and_how_many_O_each_has)": "Zn at 1.97 Å (3 O), Zn at 2.18 Å (4 O)", "Bader_charge_e": -0.8}], "atoms_within_3.5_Å_of_the_moving_F_xyz": "F 0.00 0.00 0.00; Zn -1.60 1.15 0.04; Zn 0.25 0.49 -2.11; O 1.22 -1.20 -2.01; O -1.81 0.62 -1.93; In -0.12 -2.47 -1.22; In 1.84 1.00 1.86; O -0.11 1.60 2.38; O -2.54 0.26 1.55; O 3.07 -0.15 0.60; O 0.55 -3.04 0.57; O 0.35 2.55 -1.97; Ga -1.31 0.37 2.96; O -1.44 3.05 0.21", "imaginary_wavenumber_cm⁻¹": 77}, "end": {"it_is": "a fluoride ion", "its_anions": [{"atom": "F", "its_metals_(and_how_many_O_each_has)": "Zn at 2.00 Å (3 O), Zn at 2.15 Å (4 O), In at 2.30 Å (5 O)", "Bader_charge_e": -0.79}]}, "end_over_the_start_eV": {"r²SCAN": 0.11, "HSE06": 0.15, "DD-PBE0": 0.15, "HISS": 0.13, "HSE06, relaxed": 0.16}, "barrier_eV": {"r²SCAN": 0.3, "HSE06, relaxed": 0.32}, "barrier's_range_across_methods": {"eV": 0.05, "percent_of_their_mean": 18}, "zero-point_change_eV": -0.02, "other_saddles_that_slow_it": [{"over_r²SCAN's_highest_eV": {"r²SCAN": -0.03, "HSE06": 0.04, "DD-PBE0": 0.05, "HISS": 0.1}, "imaginary_wavenumber_cm⁻¹": 42, "zero-point_change_eV": -0.02, "prefactor_THz": {"100 °C": 7.8, "250 °C": 7.5, "400 °C": 7.3}}], "rates": {"100 °C": {"prefactor_THz": 10.0, "log10_of_the_rate_per_second": {"r²SCAN": 8.7, "HSE06": 8.1, "DD-PBE0": 8.0, "HISS": 7.9, "HSE06, relaxed": 7.9}, "range_in_decades": 0.8}, "250 °C": {"prefactor_THz": 9.8, "log10_of_the_rate_per_second": {"r²SCAN": 9.8, "HSE06": 9.4, "DD-PBE0": 9.3, "HISS": 9.3, "HSE06, relaxed": 9.2}, "range_in_decades": 0.6}, "400 °C": {"prefactor_THz": 9.6, "log10_of_the_rate_per_second": {"r²SCAN": 10.5, "HSE06": 10.1, "DD-PBE0": 10.1, "HISS": 10.0, "HSE06, relaxed": 10.0}, "range_in_decades": 0.5}}, "notes": ["Its rates count the other saddle given too, while the barrier and the prefactor beside them are those of r²SCAN's highest alone. A height over it is from single points at both saddles, as the search left them, with spin tested only at a narrow gap. Relaxed HSE06 takes HSE06's."]}], "barriers_of_the_other_hops_that_were_found,_in_r²SCAN_at_the_lower_cutoff_eV": [1.34]}], "note_on_the_runs": "A run of rough relaxations has up to four, with the time of all and the steps of the longest.", "run_times": ["rough r²SCAN relaxations of a search, in our DFT code, 5 runs (168 atoms): 721 to 1,959 s each on 4 vCPUs (AMD EPYC, Intel Xeon).", "rough r²SCAN bands, with their saddles and descents, in our DFT code, 17 runs (168 atoms): 231 to 12,495 s each on 4 vCPUs (AMD EPYC, Intel Xeon).", "r²SCAN saddle search and single point, in our DFT code (168 atoms): 634 s on 8 vCPUs (Intel Xeon).", "single points in HSE06, DD-PBE0, HISS, with the search for lower states, in our DFT code, 2 runs (168 atoms): 45 to 47 s each on one H100.", "HSE06 saddle search and single point, in our DFT code (168 atoms): 32 s on one H100.", "r²SCAN relaxation and single point, in our DFT code (168 atoms): 528 s on 8 vCPUs (Intel Xeon).", "HSE06 relaxation and single point, in our DFT code (168 atoms): 31 s on one H100.", "the whole cell's rough r²SCAN force constants, by finite differences, in our DFT code, 3 runs (168 atoms): 208 to 248 s each on one H100.", "single points in r²SCAN, HSE06, DD-PBE0, HISS, with the search for lower states, in our DFT code, 2 runs (168 atoms): 42 to 56 s each on one H100."]}